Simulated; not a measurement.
{"reaction": "MoOCl3 + SiH4 → Mo(SiH3)(OH)Cl3", "what": "Addition in the gas: the H–SiH3 bond of SiH4 adds across Mo=O, with SiH3 going to Mo.", "about": "One reaction of two uncharged molecules in the gas. The first is a precursor for atomic layer or chemical vapour deposition, a fragment of one or the product of its earlier exchanges, and the other a co-reactant, etchant, by-product or radical that it may meet. Such reactions run where doses overlap, and are only analogues of those on a surface. The reaction was listed by rule, so the same pair may react faster in another way, and its molecules may never have been made. Each is taken as a monomer, though some, such as BH3 and many of Al's, dimerise. Formulas show which atoms are joined, and no multiple bonds.", "method": {"program": "PySCF 2.15.1, in Gaussian basis sets with density fitting. Elements beyond Kr have scalar-relativistic core potentials, and lighter ones no relativity.", "search": "The learned potential OrbMol-v2 searched each molecule's shapes, conformers and spins. It sought the path from random guesses with the bonds half made, and by drawing the free molecules together, and followed each saddle down on both sides. Isomers of one complex are taken to interconvert freely.", "structures": "The lowest few forms of each molecule and the lowest path's saddles were relaxed in ωB97X-D3(BJ), in def2-TZVP with def2-SVP on C and H. So were that path's intermediates, and the reactants' complex and the deepest one where the potential binds them by over 34 kJ/mol, in one whole spin. That functional also gave the harmonic vibrations (by finite differences), the dipoles, the Mayer bond orders and the Hirshfeld charges, whose free atoms are spherical, spin-restricted Hartree–Fock ones.", "energies": "Single points on those structures in def2-TZVPD, with no counterpoise correction. ωB97M-V is the main method, and each molecule has the spin that is lowest in it. Open shells are unrestricted, and so is a singlet saddle, pair's complex or molecule with a partly filled d shell, where ωB97X-D3(BJ) finds that lower. Those states were tested for stability only in that functional, from which the others start. The d⁰ molecules of Cr, Ru and Os were tested too, unless a doubt says otherwise, but are taken as open shells only where all four functionals prefer that by 8 kJ/mol or more, since exact exchange favours it. Other singlet molecules are restricted and untested. r²SCAN has no exact exchange, and usually puts barriers too low. Spin–orbit coupling is left out, but for the levels of free O, OH and halogen atoms, which are from separate first-order PBE0 runs in our DFT code.", "CCSD(T)": "On restricted Hartree–Fock orbitals with a frozen core, in def2-TZVPP, plus MP2's change on going to def2-QZVPP. It isn't extrapolated to a complete basis. Transition metals' outer s and p shells, and the d shells of Ga to Br and In to I, are correlated in these valence bases with no counterpoise correction, which overbinds their saddles and complexes (by up to 26 kJ/mol, or 39%, in a few tests in MP2).", "thermal_terms": "Ideal gases at 1 bar, of rigid rotors with unscaled harmonic vibrations, each in one conformer. The entropy of modes under about 100 cm⁻¹ is damped by Grimme's formula. All the methods share these terms.", "rates": "Transition-state theory from the free reactants over each saddle, with Eckart's tunnelling. That is in series with their meeting, as hard spheres 5 Å across, and with the products' parting, by detailed balance with such a meeting (or for a single product, with its falling apart at kT/h). They're forward rates, in the limit of high pressure, with any complex in a steady state. An error of 10 kJ/mol changes one eightfold at 300 °C. The shared entropies' error can be tenfold too, and isn't in the spread."}, "known_errors": ["Against measurements on small molecules, ωB97M-V missed three of our five marks. Its reaction enthalpies are off by 7 kJ/mol on average (8%) in 27 cases with no transition metal, which passed, and by 20 (24%) in 14 with one, which missed. Its 16 rates of abstraction are off threefold on average, which passed. Its 12 other rates are off twentyfold, and their changes between like cases by 106%, which missed. The worst are its only two of transition metals: Ti(NMe2)4 with NH3 is ten million times too slow, for no known reason, and Fe(CO)4 with H2, which changes spin, 20,000 times too fast. Its 20 activation energies are off by 7 kJ/mol (42%), which missed. In that order CCSD(T), which lacks that Ti case, is off by 6%, 16%, elevenfold, eightfold and 21%. Four more cases have no calculated rate. Nearly all the rates are of silanes and germanes, and none is of Mo, W, Ru, Rh or Ir, nor of an exchange between centres, a silylation, an addition to an oxo or a transfer of O.", "In 47 random cases with a rate, most of them small, a separate search from other random starts gave one over ten times higher in 1 (2%), by 300,000 times, and over ten times lower in 2.", "DFT refines only the potential's lowest saddle for a stage, unless that fails. "], "molecules": {"MoOCl3": {"spin": "doublet", "charges_e": ["Mo +0.76"], "dipole_D": 0.93, "symmetry_number": 1}, "SiH4": {"spin": "singlet", "reacting_bonds": ["H–Si 1.48 Å, order 0.96"], "dipole_D": 0.0, "symmetry_number": 12}, "Mo(SiH3)(OH)Cl3": {"spin": "doublet", "reacting_bonds": ["Mo–Si 2.53 Å, order 0.92", "H–O 0.97 Å, order 0.93"], "charges_e": ["Mo +0.61"], "dipole_D": 3.11, "symmetry_number": 1}}, "the_parted_bond_in_the_product": "H–Si 4.62 Å, order 0.00", "reaction_enthalpy_at_298_K_kJ_mol": {"ωB97M-V": 48.5, "PW6B95-D3(BJ)": 47.8, "PBE0-D3(BJ)": 40.6, "r²SCAN-D4": 60.0, "CCSD(T)": 68.8, "range": "28.2 kJ/mol, 53% of their mean size", "signs": "agree"}, "of_which_zero_point_kJ_mol": 11.3, "reaction_entropy_at_298_K_J_mol_K": -143.5, "ωB97M-V_reaction_free_energy_at_1_bar_kJ_mol": {"100 °C": 102.0, "200 °C": 116.0, "300 °C": 129.5, "400 °C": 142.7}, "paths": [{"whole_spin": "doublet", "tries": 192, "path": "The lowest found. A lower one may exist.", "stages": [{"saddle_between": "the reactants' complex and the product, by descents in DFT", "imaginary_mode_cm-1": "1477i", "enthalpy_over_the_free_reactants_at_298_K_kJ_mol": {"ωB97M-V": 148.9, "PW6B95-D3(BJ)": 142.3, "PBE0-D3(BJ)": 129.6, "r²SCAN-D4": 139.5, "CCSD(T)": 150.8, "range": "21.2 kJ/mol, 15% of their mean size", "signs": "agree"}, "of_which_zero_point_kJ_mol": 2.0, "entropy_at_298_K_J_mol_K": -161.7, "parting": ["H–Si 2.00 Å, order 0.26"], "forming": ["Mo–Si 2.64 Å, order 0.72", "H–O 1.25 Å, order 0.46"], "other_bonds_between_the_two": ["Mo–H 1.86 Å, order 0.22"], "charge_on_the_first_reactants_atoms_e": -0.12, "spin_on_them": 1.01, "structure_Å": "Mo 0.00 0.00 0.00; Cl -0.38 -1.27 1.86; Cl 2.09 -0.88 -0.18; Cl -2.03 -0.61 -0.83; O 0.10 1.71 0.09; Si 0.42 0.13 -2.60; H 1.76 0.64 -2.99; H 0.35 -1.33 -2.78; H -0.65 0.81 -3.37; H 0.28 1.46 -1.12"}]}], "rates": {"°C": [100, 200, 300, 400], "log10_rate_constant_cm3_per_molecule_and_s": {"ωB97M-V": [-34.9, -30.6, -27.7, -25.6], "PW6B95-D3(BJ)": [-34.0, -29.9, -27.1, -25.1], "PBE0-D3(BJ)": [-32.2, -28.5, -25.9, -24.1], "r²SCAN-D4": [-33.6, -29.6, -26.8, -24.8], "CCSD(T)": [-35.2, -30.8, -27.9, -25.7], "range": [3.0, 2.3, 2.0, 1.6]}, "ωB97M-V_log10_chance_per_collision": [-25.5, -21.3, -18.4, -16.3], "ωB97M-V_limited_at_300_°C_by": "a saddle", "ωB97M-V_tunnelling_factor_at_the_highest_saddle": [6.1, 2.7, 1.9, 1.6]}, "doubts": ["A single product has to lose its energy in collisions, so at a reactor's low pressure the rate can be far lower, or the product may fall apart in another way."], "run_times": ["search over shapes, conformers and spins, with the learned potential OrbMol-v2, 3 runs (5 to 10 atoms): 13 to 24 s each on 4 vCPUs (AMD EPYC, Intel Xeon).", "ωB97X-D3(BJ) relaxations and vibrations, and single points in four functionals, in PySCF (5 atoms): 859 s on 16 vCPUs (AMD EPYC).", "ωB97X-D3(BJ) relaxations and vibrations, and single points in four functionals, in PySCF (5 atoms): 24 s on 4 vCPUs (AMD EPYC).", "ωB97X-D3(BJ) relaxations and vibrations, and single points in four functionals, in PySCF (10 atoms): 2,712 s on 8 vCPUs (AMD EPYC).", "search for a reaction's path, with the learned potential OrbMol-v2, 2 runs (10 atoms): 211 to 326 s each on 16 vCPUs (AMD EPYC).", "ωB97X-D3(BJ) saddle search and vibrations, and single points in four functionals, in PySCF (10 atoms): 2,339 s on 8 vCPUs (AMD EPYC).", "CCSD(T) in a triple-zeta basis, and MP2 in that and a quadruple-zeta one, in PySCF, 2 runs (10 atoms): 6,181 to 7,193 s each on 32 vCPUs (AMD EPYC).", "CCSD(T) in a triple-zeta basis, and MP2 in that and a quadruple-zeta one, in PySCF (5 atoms): 1,049 s on 16 vCPUs (AMD EPYC).", "CCSD(T) in a triple-zeta basis, and MP2 in that and a quadruple-zeta one, in PySCF (5 atoms): 38 s on 4 vCPUs (AMD EPYC)."]}